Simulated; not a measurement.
{"formula": "Ti3Te", "space_group": "I-4", "property": "Bader charges", "method": {"name": "r²SCAN, with Bader's analysis of the density", "program": "our DFT code", "known_error": "In our tests on over 100 crystals, our DFT code's and VASP's mean charges of an element differed by 0.01 e in the median, and by about 0.3 e at most, in perchlorates, where our DFT code's match a calculation with all the electrons."}, "notes": ["Sites are numbered by element in the order of the structure's list, and are given only where an element's atoms differ by 0.05 e or more.", "A Bader charge is not an oxidation state: in a salt it's usually smaller, and in an alloy it also counts how the atoms share the space.", "Our own script averages the atoms' charges, and gives any maximum of the density on a bond between two like atoms of a non-metal or metalloid to those atoms.", "Electrons between the atoms, as in an electride, count as an atom's unless the density has a maximum there.", "The values leave out spin–orbit coupling."], "caution": "The crystal's structure or ground state is in some doubt; see the notes after the results.", "structure": {"cell": {"a": 10.48, "c": 5.353}, "sites": [["Ti", "8g", 0.0132, 0.1478, 0.235], ["Ti", "8g", 0.083, 0.5991, 0.0559], ["Ti", "8g", 0.1924, 0.7152, 0.4705], ["Te", "8g", 0.0238, 0.2147, 0.734]], "relaxed_in": "r²SCAN", "starting_structure": "a guess, made by putting other elements into another crystal's structure, and relaxing or resizing it with learned potentials"}, "values": {"mean_charges_e": {"Ti": 0.59, "Te": -1.77}, "charges_of_unlike_sites_e": {"Ti1": 0.79, "Ti2": 0.43, "Ti3": 0.55}, "mean_basin_volumes_Å3": {"Ti": 14.8, "Te": 29.2}}, "ground_state": {"method": "r²SCAN", "program": "our DFT code", "energy_above_hull_meV_per_atom": 24, "magnetic_order": "ferromagnetic", "kind_of_order_is_decided_in_this_method": false}, "notes_on_the_results": {"notes": ["The remaining notes are on the crystal's structure and ground state.", "The magnetic order is undecided, since the lowest states are too close to rank with confidence. DFT often gives a metal weak moments that the real one lacks, so this one's may not be real."]}, "run_times": {"this_property": ["Our DFT code, r²SCAN single point with Bader charges (16 atoms, 320 k-points, spin-polarised): 2.4 min on 16 vCPUs (AMD EPYC)."]}}